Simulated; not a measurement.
{"property": "local vibrational modes of a defect", "host": "Hf₀.₅Zr₀.₅O₂ in hafnia's polar orthorhombic form, with Hf and Zr in alternate (001) planes", "formula": "HfZrO4", "defect": "C on a site of O paired with Mg on a site of Hf", "symbol": "C_O–Mg_Hf", "charge": "+2", "space_group_of_the_host": "Pc", "series": ["Local modes of C on a site of O paired with another defect, in Hf₀.₅Zr₀.₅O₂ in hafnia's polar orthorhombic form, with Hf and Zr in alternate (001) planes", "Local modes of C_O–Mg_Hf in Hf₀.₅Zr₀.₅O₂ in hafnia's polar orthorhombic form, with Hf and Zr in alternate (001) planes, by charge", "Local modes of C_O–Mg_Hf(+2) across hosts"], "method": "Every value is calculated by DFT, and not measured, in the plane-wave PAW program VASP 6.6.1, and is in the meta-GGA r²SCAN unless it's under another method's name. The cell has 96 sites, on the lattice of r²SCAN in our DFT code, with one mean-value k-point, a cutoff of 500 eV and the PAW files C_GW_new, Hf_sv_GW, Mg, O_GW_new and Zr_sv_GW. Its charge has a uniform background, and its forces no correction for that. Each run began with a rough one in PBEsol, from neutral atoms, whose mismatch in charge can set off a BRMIX warning there. The form and spin that it starts from were the lowest at this charge in HSE06, in a search of many sites, shapes and spins in our DFT code, on an earlier build, in which this charge is stable for some Fermi levels. That leaves out states whose carrier spreads into the host's bands. Such a search misses a lower form in about 4% of cases. r²SCAN relaxed that start, and moved the light atom (C#1) by ±0.02 Å along three axes. The other force constants began as the perfect supercell's in r²SCAN, with guessed springs for new bonds. Those that a local mode needs were then calculated, by further moves along it, until at least 95% of it lay along calculated moves. That analysis is by our own code. To compare methods, the screened hybrid HSE06 and the GGAs PBEsol and RPBE were each set to relax the defect in that cell, and to move it there along the highest of those modes, up to three (only the highest of a degenerate set), allowing for a small change in their shape. All keep that one lattice. Each method's own would change its values. There is no dispersion term, spin–orbit coupling, temperature or zero-point expansion of the lattice.", "lab_check": "For modes of heavier atoms, r²SCAN passed a check against 45 measured lines in semiconductors, with none in an oxide. It found no mode for one. Its harmonic values of the rest were 2.0% off on average and 9% at worst, and its changes between defects in one host were 8% off, with the right sign in 269 of the 270 that were over 3%. HSE06 was about 2% off, and PBEsol and RPBE 3 to 4% too low. Over both H and heavier atoms, 45 isotope shifts were 4.6% off. Most of the measured lines were read in abstracts, reviews and tables, and no mode in a gap of the host's bands was among them.", "known_error": "In 95 defects in oxides, nitrides and other crystals with wide gaps, a cell of about twice this size changed local modes by 0.5% on average and 2.6% at most, but for one that relaxed otherwise. A 2×2×2 k-mesh changed those of about 120 defects by 0.2% on average and 3% at most. Harder PAW files at 950 eV changed 115 defects' modes by 0.5% on average and 7% at most. Moving every atom changed three defects' by at most 0.2%. A mode near a band's edge can count as local in one cell and not in another, and one can be missed if it's weakly localised, above all in a gap, or if it lies mostly on a displaced neighbour. Under 1,000 cm⁻¹ HSE06's values, which come from its forces, are now and then rough. ", "definitions": "A local mode here lies outside the perfect crystal's phonon bands (over 1% above their top, or in a gap and 2.5% clear of them), and has at least 30% of its kinetic energy on the light atoms and their neighbours. The defect's other atoms may have modes of their own, which are given apart, and only where they were calculated and lie over 2% above the bands. The point group is that of the atoms within about 3 Å of the defect, to 0.05 Å. Modes that it makes degenerate are given as one, at their mean, since the cell's shape and its k-points can split them, and can lower the point group too. Wavenumbers are harmonic unless they're called anharmonic, and are for each element's commonest isotope. Whether a mode shows in infrared absorption or Raman scattering isn't calculated. A light atom's force constants and own wavenumbers are with every other atom held, along its three principal axes, and aren't lines of a spectrum. Its quartiles are those of the wavenumbers among which its kinetic energy along that axis is shared once all atoms move. Inside the host's bands these are rough, since they rest mostly on the perfect crystal's force constants, and are no sharp lines. A small v is a vacancy.", "structure_in_r²SCAN": {"shape": "One Mg lies 0.58 Å from a 7-fold site of Hf, with 6 O at 1.92 to 2.29 Å and 1 C at 2.34 Å. One C lies between the sites, with 2 O at 1.30 to 1.32 Å, 1 Hf at 2.34 Å and 1 Mg at 2.34 Å. A 3-fold site of O is empty, 2.58 Å from the Mg and 1.42 Å from the C. Those two atoms are 2.34 Å apart. Of the host's other atoms, these have drawn apart: Hf–O from 2.14 to 2.85 Å.", "point_group": "C1", "atoms_Å": {"C#1": "0.000 0.000 0.000", "O#2": "-1.045 -0.050 -0.767", "O#3": "-0.237 -0.474 1.209", "Mg#4": "-0.975 -2.115 -0.204", "Hf#5": "1.943 1.303 -0.140"}, "largest_force_left_eV/Å": 0.009}, "electrons_in_r²SCAN": {"net_spin_μB": 0, "least_gap_within_one_spin_at_the_k_point_eV": 3.34, "energies_of_other_net_spins_above_it_unrelaxed_eV": {"2 μB": 2.63}}, "top_of_the_host's_phonon_bands_in_r²SCAN": "784 cm⁻¹, from the force constants of a perfect cell of 144 sites. Those lack the long-range field of the longest longitudinal optical waves, which may lie higher, or in a gap. Without that field a gap among the optical bands can also close, and a mode in it then isn't listed.", "local_modes": [{"r²SCAN_wavenumber_cm⁻¹": 1317, "degeneracy": 1, "lies": "68% above the host's phonon bands", "motion": "It mainly stretches O#2–C#1.", "shares_of_its_kinetic_energy": {"C#1": 0.61, "O#2": 0.33, "O#3": 0.05}, "moves_for_a_longest_of_1": {"C#1": "0.96 0.23 0.15", "O#2": "-0.54 -0.03 -0.33", "O#3": "-0.11 -0.08 0.21"}, "changes_of_bonds_with_those_moves": {"C#1–O#2": 1.51, "C#1–O#3": 0.36, "C#1–Mg#4": 0.64, "C#1–Hf#5": -0.92}, "isotopes_in_r²SCAN": [{"change": "¹³C in place of ¹²C at C#1", "wavenumber_cm⁻¹": 1285, "shift_cm⁻¹": -31.2}, {"change": "¹⁸O in place of ¹⁶O at O#2", "wavenumber_cm⁻¹": 1293, "shift_cm⁻¹": -23.7}], "by_method_cm⁻¹": {"r²SCAN": 1317, "HSE06": 1384, "PBEsol": 1293, "RPBE": 1279}, "methods'_range_as_%_of_their_mean": 8.0}, {"r²SCAN_wavenumber_cm⁻¹": 1190, "degeneracy": 1, "lies": "52% above the host's phonon bands", "motion": "It mainly stretches O#3–C#1.", "shares_of_its_kinetic_energy": {"C#1": 0.65, "O#3": 0.29, "O#2": 0.04}, "moves_for_a_longest_of_1": {"C#1": "0.04 0.34 -0.94", "O#2": "0.12 -0.02 0.16", "O#3": "-0.14 -0.22 0.52"}, "changes_of_bonds_with_those_moves": {"C#1–O#2": -0.71, "C#1–O#3": 1.57, "C#1–Mg#4": 0.25, "C#1–Hf#5": -0.28}, "isotopes_in_r²SCAN": [{"change": "¹³C in place of ¹²C at C#1", "wavenumber_cm⁻¹": 1160, "shift_cm⁻¹": -30.3}, {"change": "¹⁸O in place of ¹⁶O at O#3", "wavenumber_cm⁻¹": 1171, "shift_cm⁻¹": -19.7}], "by_method_cm⁻¹": {"r²SCAN": 1190, "HSE06": 1257, "PBEsol": 1188, "RPBE": 1161}, "methods'_range_as_%_of_their_mean": 8.0}, {"r²SCAN_wavenumber_cm⁻¹": 810, "degeneracy": 1, "lies": "3% above the host's phonon bands, but so near them that the longest longitudinal optical waves, which the cell lacks, may reach it", "shares_of_its_kinetic_energy": {"O#2": 0.42, "O#3": 0.4, "C#1": 0.16}, "moves_for_a_longest_of_1": {"C#1": "-0.63 -0.28 0.14", "O#2": "-0.11 0.28 -0.95", "O#3": "0.55 -0.18 0.78", "Mg#4": "0.01 0.06 0.01"}, "changes_of_bonds_with_those_moves": {"C#1–O#2": 0.21, "C#1–O#3": 0.33, "C#1–Mg#4": -0.57, "C#1–Hf#5": 0.7}, "isotopes_in_r²SCAN": [{"change": "¹³C in place of ¹²C at C#1", "wavenumber_cm⁻¹": 805, "shift_cm⁻¹": -5.3}], "by_method_cm⁻¹": {"r²SCAN": 810, "HSE06": 824, "PBEsol": 783, "RPBE": 788}, "methods'_range_as_%_of_their_mean": 5.0}], "light_atoms_in_r²SCAN": [{"atom": "C#1", "neighbours_Å": {"O#2": 1.297, "O#3": 1.32, "Mg#4": 2.338, "Hf#5": 2.344}, "principal_axes": [{"axis": "0.96 0.26 0.08", "force_constant_eV/Å²": 51.8, "own_wavenumber_cm⁻¹": 1084, "quartiles_cm⁻¹": [810, 1320, 1320]}, {"axis": "0.01 -0.34 0.94", "force_constant_eV/Å²": 42.7, "own_wavenumber_cm⁻¹": 984, "quartiles_cm⁻¹": [310, 1190, 1190]}, {"axis": "0.28 -0.90 -0.33", "force_constant_eV/Å²": 12.1, "own_wavenumber_cm⁻¹": 523, "quartiles_cm⁻¹": [470, 550, 590]}]}], "bonds_by_method_Å": {"mean from C#1 to O#2 and O#3": {"r²SCAN": 1.309, "HSE06": 1.298, "PBEsol": 1.313, "RPBE": 1.32}}, "host_crystal": {"primitive_cell_Å": ["0.0000 5.0511 0.0000", "-0.0077 0.0000 5.0781", "5.2654 0.0000 -0.0080"], "supercell_matrices": {"96 sites": [[0, 0, 2], [1, 2, 0], [-2, 0, 1]]}}, "run_times": ["r²SCAN relaxation, force constants and local modes, in VASP, in the small cell (96 atoms): 4,201 s on 16 vCPUs (AMD EPYC).", "HSE06 relaxation and displacements, in VASP, in the small cell (96 atoms): 9,631 s on 32 vCPUs (AMD EPYC).", "PBEsol relaxation and displacements, in VASP, in the small cell (96 atoms): 1,381 s on 16 vCPUs (AMD EPYC).", "RPBE relaxation and displacements, in VASP, in the small cell (96 atoms): 1,971 s on 16 vCPUs (AMD EPYC).", "r²SCAN single point at another spin, in VASP, in the small cell (96 atoms): 359 s on 16 vCPUs (AMD EPYC)."]}